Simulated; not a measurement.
{"material": "Pm-3m NdCd(100) on F-43m InP(100)", "family": "metals on semiconductors and insulators", "design": {"substrate": "InP", "film": "NdCd", "fit": 1}, "method": "One abrupt interface between two stoichiometric slabs in vacuum, at 0 K, with the film strained to the substrate. Indices are on the axes of each space group's standard setting. Each crystal was relaxed beforehand in r²SCAN+rVV10 in VASP. The learned potential PET-MAD ranked its faces and endings, and with D3 chose the arrangement, and but for magnetic metals and some other magnets set the film's thinning and inner displacements and each slab's far face, which DFT holds as they are. r²SCAN+rVV10 in our DFT code (PAW, 480 eV, dipole correction) relaxed up to 6 Å on each side of the interface, and the same atoms of each slab alone, for up to three pairs of endings. The values are those of the pair with the highest work of separation less the cost of its two cuts, which is the potential's less what the bare slabs gain in DFT. Band edges are those of the unstrained bulk crystals in HSE06, plus any spin–orbit shift from r²SCAN in VASP, lined up by the atoms' potentials in each slab's middle, and followed to the interface along any field there.", "check_against_measurements": {"summary": "The barriers were compared with published measurements on 249 pairs, whatever face was measured and with a pair's two barriers related by its measured gap, and were 0.45 eV off for electrons and 0.53 for holes (root mean square), with the largest misses on wide gaps. Their differences between two substrates under one metal beat predicting none, though for electrons only narrowly without the gaps of over 5 eV, but those between two metals on one substrate didn't: they were 0.44 eV off against 0.38, though 70% of those measured at 0.2 eV or more had the right sign. The works were compared with those of 62 pairs, mostly from liquid drops on ceramics or glass and then raised by 28% (the median by which the solid metals' calculated surface energies exceed their liquids' measured surface tensions), and were 0.76 J/m² too high on average, most of all on nitrides, SiC and diamond, and their differences were worse than predicting none (1.04 against 0.54 J/m²). The dipole is unchecked. Where two metals' barriers were calculated to differ by 0.65 eV or more, the measured difference was typically a third of that, so a ranking of metals is the calculation's, and may not hold in real contacts. The 25 electron barriers that were calculated at 0.6 eV or less, with 1.5 eV or more for holes, were 0.5 eV too low on average. About a fifth of the library was added after this comparison: most of its magnets, ordered alloys and semimetals, every crystal of over 24 atoms, and those with Pr, Nd or a noble gas. Eleven electron barriers with those metals, seven of them Cr's, were then 0.77 eV off, or 0.43 without Cr on BN, which was 2.2 eV too low. Three more were stopped unfinished.", "properties": {"electron barrier": {"bar": "missed, with an error in a change of substrate of 0.63 eV, against a bar of 0.40 and 1.31 for predicting no change", "least_change_taken_as_resolved": "0.65 eV"}, "hole barrier": {"bar": "missed, with an error in a change of substrate of 0.80 eV, against a bar of 0.40 and 1.71 for predicting no change", "least_change_taken_as_resolved": "0.8 eV"}}, "failed": {"a barrier's change between two metals on one substrate": "an error of 0.44 eV, against a bar of 0.40 and 0.38 for predicting no change", "work of separation": "an error in a change of 1.04 J/m², against a bar of 0.45 and 0.54 for predicting no change"}}, "known_limit": "Against measurements of liquid metals on crystals with a gap, this method's works of separation did worse than predicting no change. They are those of ideal, clean faces, and can be many times the measured ones, above all on diamond, SiC and nitrides. Our DFT code often warns that a k-mesh, which is shifted off Γ, lacks the crystal's symmetry. For 107 bulk crystals with that warning, the HSE06 gaps were within 0.1 eV of VASP's. Its effect on the slabs is untested.", "warnings": ["The 4f electrons of Nd are held in the core, as for a trivalent atom, by pslibrary's PAW files with an added f projector that was set by agreement with VASP.", "Nothing tests how far the two crystals would react in time, or whether this interface could be grown. Other faces, endings or oxygen contents can give very different values."], "caution": "Some of these results are doubtful; see the notes after them.", "substrate": {"formula": "InP", "space_group": "F-43m", "lattice_lengths_A": [5.886, 5.886, 5.886], "face": "(100)", "cells_in_the_ending": 2, "outer_planes_before_relaxing": "P, In₂ at 1.5 Å, P₂ at 2.9 Å", "on_the_relaxed_bare_face": "each element's outermost atom lies at a depth of 0.0 Å for P and 1.4 Å for In", "hse06_gap_eV": 1.38, "r2scan_rvv10_gap_without_spin_orbit_coupling_eV": 1.06, "spin_orbit_coupling_included": true, "bare_ionisation_energy_eV": 5.16, "bare_electron_affinity_eV": 3.78}, "film": {"formula": "NdCd", "space_group": "Pm-3m", "lattice_lengths_A": [3.823, 3.823, 3.823], "face": "(100)", "cells_in_the_ending": 1, "outer_planes_before_relaxing": "Nd, Cd at 1.9 Å", "on_the_relaxed_bare_face": "each element's outermost atom lies at a depth of 0.0 Å for Nd and 1.8 Å for Cd", "note": "The lattice lengths are the unstrained crystal's, and the bare levels the strained film's.", "bare_work_function_eV": 2.97}, "fit": "5 cells of NdCd(100) on 4 of InP(100), with [02-1] along [01-1], in 69.3 Å² and 104 atoms; the film is strained by −2.6% and −2.6% in the plane and +5.2% along its normal", "values": {"electron_barrier_eV": 0.26, "hole_barrier_eV": 1.12, "work_of_separation_J_per_m2": 2.91, "shortest_distance_across_A": 2.65, "interface_dipole_eV": -1.07}, "standard_errors": {}, "definitions": {"electron_barrier_eV": "The substrate's conduction edge less the Fermi level.", "hole_barrier_eV": "The Fermi level less the substrate's valence edge.", "work_of_separation_J_per_m2": "The energy to part the interface into two relaxed slabs, with the film still strained.", "shortest_distance_across_A": "The shortest distance between an atom of the substrate and one of the film.", "interface_dipole_eV": "How far joining raises the film's levels against the substrate's, from where a common vacuum level puts them."}, "search": ["the learned potential PET-MAD, with D3's dispersion, relaxed 32 placings of 4 pairs of endings, and has a work of separation of 2.88 J/m² for this one", "InP(100) is made neutral by a partly filled outer plane, and ends, before relaxing and in 2 cells of its face, in P, In₂ at 1.5 Å, P₂ at 2.9 Å", "NdCd ends, before relaxing and in one cell of its face, in Nd, Cd at 1.9 Å", "the potential has no spin, and was given La in place of Nd"], "other_endings": ["in the same DFT with InP ending in In, P₂ at 1.5 Å, In₂ at 2.9 Å, which ranks 0.33 J/m² behind: electron barrier −0.06 eV, hole barrier 1.44 eV, dipole −0.73 eV and work of separation 2.24 J/m², with a bare ionisation energy of 5.14 eV for InP and Nd–P nearest across (its joined cell's furthest atom, of In, moved 1.23 Å; less sure, for charge in r²SCAN's own bands, a negative barrier and a rearranged joined cell)", "in the same DFT with NdCd ending in Cd, Nd at 1.9 Å, which ranks 1.20 J/m² behind: electron barrier 0.53 eV, hole barrier 0.85 eV, dipole −0.33 eV and work of separation 1.81 J/m², with a bare work function of 3.97 eV for NdCd and Cd–P nearest across (its joined cell's furthest atom, of Nd, moved 1.16 Å; less sure, for a field in a slab, states deep in a bare slab's gap and a rearranged bare slab)"], "bonding": "shortest distance across 2.65 Å (Cd–P, the film's atom first); contacts within 1.17 times their covalent radii and 0.7 Å of both atoms' shortest: Cd–P 2.9 per nm² at 2.65–2.72 Å, Nd–P 14.4 per nm² at 2.74–3.19 Å, Nd–In 14.4 per nm² at 3.13–3.51 Å", "structure": {"cell_A": [[0.0, 8.324, 0.0], [-8.324, 0.0, 0.0], [0.0, 0.0, 53.76]], "symbols": "P In In P P In In P P In In P P In In P P In In P P In In P P In In P P In In P P In In P P In In P P In In P P In In P P In In P P In In P P In In P P In In P Cd Nd Cd Nd Cd Nd Cd Nd Cd Nd Cd Nd Cd Nd Cd Nd Cd Nd Cd Nd Cd Nd Cd Nd Cd Nd Cd Nd Cd Nd Cd Nd Cd Nd Cd Nd Cd Nd Cd Nd", "substrate_atoms": 64, "positions_from_the_learned_potential_A": [[-8.32, 6.19, 7.17], [-5.77, 2.09, 8.99], [-2.56, 2.09, 9.0], [-2.09, 4.17, 10.4], [-6.24, 4.17, 10.4], [-0.0, 0.02, 11.9], [-0.0, 4.14, 11.89], [-0.0, 6.24, 13.36], [0.0, 2.08, 13.36], [-6.24, 2.08, 14.83], [-2.08, 2.08, 14.83], [-2.08, 4.16, 16.31], [-6.24, 4.16, 16.31], [-0.0, 0.0, 17.78], [0.0, 4.16, 17.78], [-0.0, 6.24, 19.25], [0.0, 2.08, 19.25], [-6.24, 2.08, 20.72], [-2.08, 2.08, 20.72], [-2.08, 4.16, 22.19], [-6.24, 4.16, 22.19], [-0.0, 0.0, 23.66], [0.0, 4.16, 23.66], [0.0, 6.24, 25.13], [0.0, 2.08, 25.13], [-6.27, 2.14, 26.58], [-6.21, 6.28, 26.58], [-2.25, 4.11, 28.06], [-6.18, 4.22, 28.08], [-8.03, 7.72, 29.7], [-0.08, 4.81, 29.18], [-7.08, 2.33, 31.47], [-4.16, 2.03, 7.17], [-1.61, 6.25, 8.99], [-6.72, 6.25, 9.0], [-6.25, 0.01, 10.4], [-2.08, 0.0, 10.4], [-4.17, 4.19, 11.9], [-4.16, 8.3, 11.89], [-4.16, 2.08, 13.36], [-4.16, 6.24, 13.36], [-2.08, 6.24, 14.83], [-6.24, 6.24, 14.83], [-6.24, 0.0, 16.31], [-2.08, 0.0, 16.31], [-4.16, 4.16, 17.78], [-4.16, 0.0, 17.78], [-4.16, 2.08, 19.25], [-4.16, 6.24, 19.25], [-2.08, 6.24, 20.72], [-6.24, 6.24, 20.72], [-6.24, 0.0, 22.19], [-2.08, 0.0, 22.19], [-4.16, 4.16, 23.66], [-4.16, 0.0, 23.66], [-4.16, 2.08, 25.13], [-4.16, 6.24, 25.13], [-2.09, 6.27, 26.6], [-2.08, 1.97, 26.61], [-6.28, 0.05, 27.98], [-2.04, 8.24, 28.31], [-4.25, 3.7, 29.74], [-4.31, 0.67, 29.42], [-5.01, 7.48, 31.48], [-1.95, 0.75, 46.59], [-4.45, 1.58, 44.6], [-1.95, 0.76, 42.5], [-4.45, 1.59, 40.39], [-1.96, 0.76, 38.38], [-4.62, 1.65, 36.22], [-2.08, 0.5, 34.08], [-4.42, 1.87, 32.47], [-6.95, 2.42, 46.59], [-1.12, 3.25, 44.6], [-6.94, 2.43, 42.5], [-1.12, 3.26, 40.39], [-6.95, 2.42, 38.38], [-1.33, 3.05, 36.18], [-7.27, 2.84, 34.09], [-1.37, 2.16, 30.47], [-0.29, 5.75, 46.59], [-2.79, 6.58, 44.6], [-0.29, 5.76, 42.5], [-2.79, 6.59, 40.39], [-0.29, 5.75, 38.38], [-2.64, 6.61, 36.37], [-0.62, 5.43, 33.99], [-2.42, 6.35, 31.18], [-5.28, 7.41, 46.59], [-7.78, 8.24, 44.6], [-5.28, 7.42, 42.5], [-7.78, 8.25, 40.39], [-5.29, 7.42, 38.38], [-7.58, 8.3, 36.2], [-4.74, 7.21, 34.1], [-7.6, 8.21, 32.89], [-3.62, 4.08, 46.59], [-6.12, 4.91, 44.6], [-3.62, 4.09, 42.5], [-6.12, 4.92, 40.39], [-3.62, 4.09, 38.38], [-6.17, 4.99, 36.14], [-3.5, 4.48, 34.06], [-6.55, 5.09, 31.67]], "relaxed_positions_A": [[-8.32, 6.19, 7.17], [-5.77, 2.09, 8.99], [-2.56, 2.09, 9.0], [-2.09, 4.17, 10.4], [-6.24, 4.17, 10.4], [-0.0, 0.02, 11.9], [-0.0, 4.14, 11.89], [0.0, 6.24, 13.36], [0.0, 2.08, 13.36], [-6.24, 2.08, 14.83], [-2.08, 2.08, 14.83], [-2.08, 4.16, 16.31], [-6.24, 4.16, 16.31], [0.0, 0.0, 17.78], [0.0, 4.16, 17.78], [0.0, 6.24, 19.25], [0.0, 2.08, 19.25], [-6.24, 2.08, 20.72], [-2.08, 2.08, 20.72], [-2.08, 4.16, 22.19], [-6.24, 4.16, 22.19], [0.0, 0.0, 23.66], [0.0, 4.16, 23.66], [0.0, 6.24, 25.13], [0.0, 2.08, 25.13], [-6.28, 2.16, 26.63], [-6.2, 6.26, 26.62], [-2.18, 4.08, 28.08], [-6.18, 4.23, 28.16], [-8.21, 7.67, 29.63], [-0.08, 4.79, 29.37], [-6.95, 2.35, 31.47], [-4.16, 2.03, 7.17], [-1.61, 6.25, 8.99], [-6.72, 6.25, 9.0], [-6.25, 0.01, 10.4], [-2.08, 0.0, 10.4], [-4.17, 4.19, 11.9], [-4.16, 8.3, 11.89], [-4.16, 2.08, 13.36], [-4.16, 6.24, 13.36], [-2.08, 6.24, 14.83], [-6.24, 6.24, 14.83], [-6.24, 0.0, 16.31], [-2.08, 0.0, 16.31], [-4.16, 4.16, 17.78], [-4.16, 0.0, 17.78], [-4.16, 2.08, 19.25], [-4.16, 6.24, 19.25], [-2.08, 6.24, 20.72], [-6.24, 6.24, 20.72], [-6.24, 0.0, 22.19], [-2.08, 0.0, 22.19], [-4.16, 4.16, 23.66], [-4.16, 0.0, 23.66], [-4.16, 2.08, 25.13], [-4.16, 6.24, 25.13], [-2.09, 6.24, 26.63], [-2.07, 2.01, 26.58], [-6.32, 0.04, 28.02], [-2.07, 8.3, 28.2], [-4.19, 3.77, 29.81], [-4.31, 0.59, 29.45], [-4.94, 7.43, 31.54], [-1.91, 0.79, 46.41], [-4.41, 1.62, 44.42], [-1.9, 0.8, 42.31], [-4.41, 1.63, 40.2], [-1.91, 0.79, 38.19], [-4.47, 1.65, 36.22], [-2.01, 0.56, 34.07], [-4.38, 1.81, 32.43], [-6.9, 2.45, 46.41], [-1.08, 3.28, 44.42], [-6.9, 2.46, 42.31], [-1.08, 3.29, 40.2], [-6.9, 2.46, 38.19], [-1.22, 3.09, 36.06], [-7.03, 2.76, 34.16], [-1.3, 2.11, 30.43], [-0.24, 5.78, 46.41], [-2.74, 6.61, 44.42], [-0.24, 5.79, 42.31], [-2.74, 6.62, 40.2], [-0.24, 5.79, 38.19], [-2.66, 6.67, 36.35], [-0.39, 5.63, 34.29], [-2.36, 6.3, 31.68], [-5.24, 7.45, 46.41], [-7.74, 8.28, 44.42], [-5.23, 7.46, 42.31], [-7.74, 8.29, 40.2], [-5.24, 7.45, 38.19], [-7.61, 8.33, 36.24], [-4.84, 7.26, 34.19], [-7.59, 8.3, 32.69], [-3.57, 4.12, 46.41], [-6.07, 4.95, 44.42], [-3.57, 4.13, 42.31], [-6.07, 4.96, 40.2], [-3.57, 4.12, 38.19], [-6.12, 5.0, 36.19], [-3.6, 4.4, 34.27], [-6.52, 5.07, 31.85]], "largest_force_eV_per_A": 0.017}, "notes_on_the_results": {"warnings": ["Alone, the slab of InP has states deep in its gap, as a face that isn't fully reconstructed does. Its bare levels, the dipole and the work may therefore be far from a real surface's, and so may the line-up where the crystals hardly bond.", "The joined cell has rearranged, moving an atom of P in InP by 1.5 Å and an atom of Nd in NdCd by 2.1 Å, and another search could end elsewhere.", "The crystals have begun to react or mix, and the values include that. These atoms have lost at least half of their shortest bonds to their own crystal, and are bonded to the other: 2 P of InP (from In to Cd) and 1 Nd of NdCd (from Cd to P).", "Alone, the slab of InP has rearranged, moving an atom of P by 4.0 Å. Its bare levels are that slab's, and the work is measured against it."]}, "run_times": ["structure search with the learned potential PET-MAD and D3 (104 atoms): 227 s on 16 vCPUs (AMD EPYC).", "r²SCAN+rVV10 potentials and edges of a bulk crystal in our DFT code (2 atoms): 13 s on 16 vCPUs (Intel Xeon).", "HSE06 band edges of a bulk crystal in our DFT code (2 atoms): 19 s on 16 vCPUs (Intel Xeon).", "r²SCAN+rVV10 relaxation of a slab in our DFT code, 7 runs (40 to 104 atoms): 30 to 750 s each on 16 vCPUs (AMD EPYC, Intel Xeon).", "r²SCAN+rVV10 single point of a slab in our DFT code, 7 runs (40 to 104 atoms): 28 to 453 s each on 16 vCPUs (AMD EPYC, Intel Xeon)."]}